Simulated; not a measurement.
{"property": "nucleation of a metal on a surface: a small cluster, flat against heaped", "metal": "Zn", "atoms": 5, "substrate": "bare wurtzite ZnO(10-10)", "series": ["Zn clusters on bare wurtzite ZnO(10-10), by the number of atoms", "Clusters of 5 atoms on bare wurtzite ZnO(10-10), by the metal", "Clusters of 5 Zn atoms, by the substrate"], "slab": "The slab was cut from the bulk crystal, with 4 bilayers, of which the lowest 2 are held. Its back is bare and relaxed. Its cell has 128 atoms.", "method": "Plane-wave PAW DFT, with a dipole correction, a 2×2 k-mesh shifted off Γ and 0.03 eV of Gaussian smearing, from which the energies are extrapolated to none. r²SCAN+rVV10 (cutoff 570 eV) chose the structures. PBEsol (510 eV) and rev-vdW-DF2 (510 eV) relaxed those again wherever they give a value, with no wider search. All are on r²SCAN+rVV10's lattice. In the DFT code each final energy had a search for lower electronic states with collinear spins, which doesn't try every magnetic order. There is no spin–orbit, zero-point or thermal term, and no vibrations were calculated. The free atom is in each method's lowest state, which needn't be the real atom's.", "search": "The learned potentials PET-MAD-S v1.6.0 and PET-OMat-S v1.0.0 (with D3) and a third one relaxed 470 random, grown and altered starts, and any that split or came within 4.3 Å of its periodic image was dropped. r²SCAN+rVV10 at 450 eV on a 1×1 k-mesh shifted off Γ began to relax 22 of their low structures, and went on with 5, of which 3 had the full settings. A potential also chose some of the relaxations' steps, but every structure here ends on DFT's own forces (at most 0.06 eV/Å, or 0.08 in the other relaxed methods).", "definitions": "A cluster is heaped if an atom sits on top of others, or stands over 1.2 Å above one and clearly further from the slab, so an upright one counts. Any other is called flat, and can be tilted, puckered or even three-dimensional. Either may be a saddle. One under which a bond of the slab has parted counts apart, as reacted. Reactions, alloying and defects weren't searched for. But for their difference, the energies are of the lower of flat and heaped, and a positive binding is a gain.", "known_errors": "This method missed our own marks against measurements. In r²SCAN+rVV10, dimers' binding on metals had a median error of 47% (0.09 eV; always guessing the measured median gives 34%), too strong in 6 of 14, with the right sign in 10 of 11 changes over 0.1 eV. Lone atoms' binding, nearly all on metals, had a median error of 26% (0.53 eV; always guessing the measured median gives 15%), too strong in 21 of 26, with the right sign in 48 of 62 changes over 0.1 eV. Whether the flat cluster of six is the lower gave the observed wetting in 50 of 59 pairs, and wrongly said 'wets' in 9 and 'does not wet' in 0, while guessing that metals alone are wetted gets 50. No nitride, silica or passivated face was among these. A search of twice the effort from another seed, on 25 random pairs of this sort, ended over 0.1 eV lower for 8 of 129 structures and as much higher for 1 (by at most 1.2 eV, or 11% of that one's binding against free atoms). It found 6 forms that the first hadn't, and missed 3. With a denser mesh (and a metal one layer thicker) or a wider sheet, the binding per atom of 12 clusters of four against free atoms moved by at most 0.09 eV (2%). Heaped less flat moved by at most 0.11 eV (10% of its mean size), but for one case whose new search missed the lowest heap, by 2.0 eV.", "energies_eV": {"heaped less flat, for the whole cluster (positive if flat is lower)": {"r²SCAN+rVV10": 0.35, "PBEsol": 0.22, "rev-vdW-DF2": 0.05}, "binding per atom, against lone adatoms": {"r²SCAN+rVV10": 0.12, "PBEsol": 0.15, "rev-vdW-DF2": -0.01}, "binding of the last atom, against a lone adatom": {"r²SCAN+rVV10": 0.34, "PBEsol": 0.14, "rev-vdW-DF2": 0.02}, "energy per atom over the bulk metal": {"r²SCAN+rVV10": 0.47, "PBEsol": 0.53, "rev-vdW-DF2": 0.33}, "binding per atom, against free atoms": {"r²SCAN+rVV10": 1.21, "PBEsol": 1.06, "rev-vdW-DF2": 0.78}, "binding against two clusters, of 3 and 2 atoms": {"r²SCAN+rVV10": 0.9, "PBEsol": 0.91}}, "agreement_on_the_sign": {"heaped less flat, for the whole cluster (positive if flat is lower)": "too close to tell, as a value is within 0.05 eV of zero", "binding per atom, against lone adatoms": "too close to tell, as a value is within 0.04 eV of zero"}, "structures_in_r²SCAN+rVV10": {"surface_cell_ang": [[12.9, 0.0], [0.0, 10.39]], "flat": {"shape": "planar", "raised_atoms": 0, "distances_between_neighbours_ang": [2.37, 2.4, 2.41, 2.44, 2.6], "each_atom's_nearest_in_the_slab_ang": ["O 1.93", "O 2.01", "Zn 2.53, Zn 2.58", "O 2.08", "O 1.95"], "heights_over_the_clean_slab's_highest_atom_but_H_ang": [1.63, 1.87, 2.12, 1.61, 1.7], "largest_move_of_a_slab_atom_but_H_ang": 0.58, "bader_charge_e": 1.28, "atoms'_Hirshfeld_moments_muB": [0.0, 0.0, 0.0, 0.0, 0.0], "moment_of_the_cell_muB": 0.0, "highest_filled_and_lowest_empty_level_on_the_mesh_from_the_vacuum_eV": [-4.4, -3.95], "binding_within_the_cluster_lifted_off_and_frozen_eV": 0.55, "binding_of_that_frozen_cluster_to_the_slab_eV": 5.51, "distance_to_its_periodic_image_ang": 4.9, "atoms_from_its_middle_ang": ["Zn -1.23 -2.26 -0.16", "Zn 0.88 1.88 0.08", "Zn 0.15 -0.40 0.34", "Zn -1.15 3.21 -0.18", "Zn 1.36 -2.43 -0.08"], "nearest_slab_atoms_ang": ["O -1.53 -3.32 -1.75", "O 1.67 -3.32 -1.79", "O 1.64 1.96 -1.78", "O -1.53 1.91 -1.75", "Zn -1.56 5.12 -1.60", "Zn 1.62 -0.06 -1.69", "Zn -1.47 -0.04 -1.64", "Zn 0.04 2.52 -2.77", "Zn 0.03 -2.63 -2.78", "O 0.00 4.51 -2.79", "O 0.07 -0.69 -2.81", "Zn -3.17 -2.64 -2.65", "Zn -3.15 2.57 -2.63", "Zn 3.32 -2.60 -2.66"]}, "heaped": {"shape": "three-dimensional", "raised_atoms": 1, "distances_between_neighbours_ang": [2.4, 2.55, 2.59, 2.68, 2.84, 2.87, 2.98], "each_atom's_nearest_in_the_slab_ang": ["O 1.99", "Zn 2.68, Zn 2.71", "Zn 4.11", "O 1.97", "O 2.01"], "heights_over_the_clean_slab's_highest_atom_but_H_ang": [1.57, 2.21, 3.67, 1.57, 1.53], "largest_move_of_a_slab_atom_but_H_ang": 0.62, "bader_charge_e": 1.03, "atoms'_Hirshfeld_moments_muB": [0.0, 0.0, 0.0, 0.0, 0.0], "moment_of_the_cell_muB": 0.0, "highest_filled_and_lowest_empty_level_on_the_mesh_from_the_vacuum_eV": [-5.14, -3.92], "binding_within_the_cluster_lifted_off_and_frozen_eV": 1.48, "binding_of_that_frozen_cluster_to_the_slab_eV": 4.22, "distance_to_its_periodic_image_ang": 5.3, "atoms_from_its_middle_ang": ["Zn 1.59 -1.56 -0.54", "Zn 0.28 0.88 0.10", "Zn 0.18 -1.02 1.56", "Zn -1.09 -1.69 -0.54", "Zn -0.95 3.39 -0.58"], "nearest_slab_atoms_ang": ["O -1.29 -2.96 -2.03", "O 1.89 -2.86 -2.02", "O -1.30 2.27 -2.21", "Zn -1.27 5.47 -1.90", "Zn -1.25 0.35 -2.04", "Zn 1.84 0.45 -2.07", "Zn 0.34 2.93 -3.10", "Zn 0.26 -2.25 -3.07", "Zn -2.92 -2.28 -2.96", "O 1.87 2.34 -2.14", "Zn -2.94 2.96 -3.00", "O 0.30 -0.30 -3.14", "Zn 3.54 -2.21 -2.96", "O 0.28 4.93 -3.08", "O -2.86 -0.30 -3.03", "O 3.47 -0.25 -3.02"]}}, "lone_adatom": {"binding_against_the_free_atom_eV": {"r²SCAN+rVV10": 1.09, "PBEsol": 0.91, "rev-vdW-DF2": 0.79}, "in_r²SCAN+rVV10": {"each_atom's_nearest_in_the_slab_ang": ["O 2.00"], "heights_over_the_clean_slab's_highest_atom_but_H_ang": [1.49], "largest_move_of_a_slab_atom_but_H_ang": 0.47, "bader_charge_e": 0.32, "atoms'_Hirshfeld_moments_muB": [0.0], "moment_of_the_cell_muB": 0.0, "highest_filled_and_lowest_empty_level_on_the_mesh_from_the_vacuum_eV": [-5.59, -4.01]}}, "free_atom's_unpaired_electrons": {"r²SCAN+rVV10": 0.0, "PBEsol": 0.0, "rev-vdW-DF2": 0.0, "HSE06+D3(BJ)": 0.0}, "bulk_metal_cohesive_energy_eV": {"r²SCAN+rVV10": 1.69, "PBEsol": 1.58, "rev-vdW-DF2": 1.1}, "clean_slab_in_r²SCAN+rVV10": {"band_edges_from_the_vacuum_on_a_2x2_mesh_through_Gamma_eV": [-5.91, -4.65]}, "other_runs": "Those of the lone adatom, the clean slab and the other references are in this pair's record of two atoms, and each smaller cluster's in its own.", "run_times": ["relaxations with a learned potential, and not DFT, 5 runs (133 atoms): 1 to 26 s each on one shared H100.", "search for a cluster's structures on the learned potential PET-MAD-S v1.6.0 (133 atoms): 824 s on 8 vCPUs (AMD EPYC).", "search for a cluster's structures on the learned potential PET-OMat-S v1.0.0 (133 atoms): 457 s on 8 vCPUs (AMD EPYC).", "r²SCAN+rVV10 points of a first look at a cluster, in the DFT code, 10 runs (133 atoms): 11 to 16 s each on one H100.", "r²SCAN+rVV10 points of a first look at a cluster (first steps chosen on PET-MAD-S v1.6.0, corrected to them), in the DFT code, 6 runs (133 atoms): 20 to 25 s each on one H100.", "r²SCAN+rVV10 points of a first look at a cluster (first steps chosen on PET-OMat-S v1.0.0, corrected to them), in the DFT code, 6 runs (133 atoms): 19 to 34 s each on one H100.", "r²SCAN+rVV10 points that relax a cluster (first steps chosen on PET-OMat-S v1.0.0, corrected to them), in the DFT code, 2 runs (133 atoms): 14 to 24 s each on one H100.", "r²SCAN+rVV10 points that relax a cluster, in the DFT code, 3 runs (133 atoms): 9 to 20 s each on one H100.", "r²SCAN+rVV10 points that relax a cluster, with the search for lower states (first steps chosen on PET-OMat-S v1.0.0, corrected to them), in the DFT code, 2 runs (133 atoms): 30 to 47 s each on one H100.", "r²SCAN+rVV10 points that relax a cluster, with the search for lower states, in the DFT code (133 atoms): 43 s on one H100.", "PBEsol points that relax a cluster, with the search for lower states, in the DFT code (133 atoms): 18 s on one H100.", "rev-vdW-DF2 points that relax a cluster, with the search for lower states, in the DFT code (133 atoms): 22 s on one H100.", "r²SCAN+rVV10 single points of a cluster lifted off its slab, with the search for lower states, in the DFT code, 2 runs (5 atoms): 10 s each on one H100.", "PBEsol points that relax a cluster, with the search for lower states (first steps chosen on PET-OMat-S v1.0.0, corrected to them), in the DFT code (133 atoms): 24 s on one H100.", "rev-vdW-DF2 points that relax a cluster, with the search for lower states (first steps chosen on PET-OMat-S v1.0.0, corrected to them), in the DFT code (133 atoms): 26 s on one H100."]}